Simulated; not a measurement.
{"material": "Pm-3m HoTl(110) on P4₂/mnm SnO₂(100)", "family": "metals on semiconductors and insulators", "design": {"substrate": "SnO2", "film": "HoTl", "fit": 1}, "method": "One abrupt interface between two stoichiometric slabs in vacuum, at 0 K, with the film strained to the substrate. Each crystal was relaxed beforehand in r²SCAN+rVV10 in VASP. The learned potential PET-MAD ranked its faces and endings, and with D3 chose the arrangement, and but for a ferromagnet set the film's thinning and inner displacements and each slab's far face, which DFT holds as they are. r²SCAN+rVV10 in our DFT code (PAW, 480 eV, dipole correction) relaxed up to 6 Å on each side of the interface, and the same atoms of each slab alone, for up to three pairs of endings. The values are those of the pair with the highest work of separation less what its two cuts cost in the potential. Band edges are those of the unstrained bulk crystals in HSE06, plus any spin–orbit shift from r²SCAN in VASP, lined up by the atoms' potentials in each slab's middle, and followed to the interface along any field there.", "check_against_measurements": {"summary": "The barriers were compared with published measurements on 249 pairs, whatever face was measured and with a pair's two barriers related by its measured gap, and were 0.45 eV off for electrons and 0.53 for holes (root mean square), with the largest misses on wide gaps. Their differences between two substrates under one metal beat predicting none, though for electrons only narrowly without the gaps of over 5 eV, but those between two metals on one substrate didn't: they were 0.44 eV off against 0.38, though 70% of those measured at 0.2 eV or more had the right sign. The works were compared with those of 62 pairs, mostly from liquid drops on ceramics or glass and then raised by 28% (the median by which the solid metals' calculated surface energies exceed their liquids' measured surface tensions), and were 0.76 J/m² too high on average, most of all on nitrides, SiC and diamond, and their differences were worse than predicting none (1.04 against 0.54 J/m²). The dipole is unchecked. Where two metals' barriers were calculated to differ by 0.65 eV or more, the measured difference was typically a third of that, so a ranking of metals is the calculation's, and may not hold in real contacts. The 25 electron barriers that were calculated at 0.6 eV or less, with 1.5 eV or more for holes, were 0.5 eV too low on average. About a fifth of the library was added after this comparison: most of its magnets, ordered alloys and semimetals, every crystal of over 24 atoms, and those with Pr, Nd or a noble gas. Eleven electron barriers with those metals, seven of them Cr's, were then 0.77 eV off, or 0.43 without Cr on BN, which was 2.2 eV too low. Three more were stopped unfinished.", "properties": {"electron barrier": {"bar": "missed, with an error in a change of substrate of 0.63 eV, against a bar of 0.40 and 1.31 for predicting no change", "least_change_taken_as_resolved": "0.65 eV"}, "hole barrier": {"bar": "missed, with an error in a change of substrate of 0.80 eV, against a bar of 0.40 and 1.71 for predicting no change", "least_change_taken_as_resolved": "0.8 eV"}}, "failed": {"a barrier's change between two metals on one substrate": "an error of 0.44 eV, against a bar of 0.40 and 0.38 for predicting no change", "work of separation": "an error in a change of 1.04 J/m², against a bar of 0.45 and 0.54 for predicting no change"}}, "warnings": ["The 4f electrons of Ho are held in the core, as for a trivalent atom.", "Nothing tests whether the two crystals would react, or whether this interface could be grown. Other faces, endings or oxygen contents can give very different values."], "caution": "Some of these results are doubtful; see the notes after them.", "substrate": {"formula": "SnO2", "space_group": "P4_2/mnm", "lattice_lengths_A": [4.752, 4.752, 3.205], "face": "(100)", "cells_in_the_ending": 1, "outer_planes_before_relaxing": "O, Sn at 0.9 Å, O at 1.8 Å, O at 2.4 Å", "hse06_gap_eV": 2.85, "spin_orbit_coupling_included": true, "bare_ionisation_energy_eV": 9.29, "bare_electron_affinity_eV": 6.43}, "film": {"formula": "HoTl", "space_group": "Pm-3m", "lattice_lengths_A": [3.731, 3.731, 3.731], "face": "(110)", "cells_in_the_ending": 1, "outer_planes_before_relaxing": "HoTl, HoTl at 2.6 Å", "bare_work_function_eV": 3.83}, "fit": "3 cells of HoTl(110) on 4 of SnO₂(100), with [1-11] along [001], in 60.9 Å² and 126 atoms; the film is strained by +4.0% and −0.8% in the plane and −1.9% along its normal", "values": {"electron_barrier_eV": -0.66, "hole_barrier_eV": 3.51, "work_of_separation_J_per_m2": 2.95, "shortest_distance_across_A": 2.03, "interface_dipole_eV": -1.94}, "standard_errors": {"electron_barrier_eV": 0.66, "hole_barrier_eV": 0.66}, "definitions": {"electron_barrier_eV": "The substrate's conduction edge less the Fermi level.", "hole_barrier_eV": "The Fermi level less the substrate's valence edge.", "work_of_separation_J_per_m2": "The energy to part the interface into two relaxed slabs, with the film still strained.", "shortest_distance_across_A": "The shortest distance between an atom of the substrate and one of the film.", "interface_dipole_eV": "How far joining raises the film's levels against the substrate's, from where a common vacuum level puts them.", "standard_errors": "Rough allowances for tied endings, a field in a slab or charge in r²SCAN's bands. They aren't statistical, and leave out the method's own error."}, "search": ["the learned potential PET-MAD, with D3's dispersion, relaxed 32 placings, and has a work of separation of 2.88 J/m² for this one", "SnO₂ ends, before relaxing and in one cell of its face, in O, Sn at 0.9 Å, O at 1.8 Å, O at 2.4 Å", "HoTl ends, before relaxing and in one cell of its face, in HoTl, HoTl at 2.6 Å", "the potential has no spin, and was given Y in place of Ho"], "other_endings": [], "bonding": "shortest distance across 2.03 Å (Ho–O, the film's atom first); contacts within 1.17 times their covalent radii and 0.7 Å of both atoms' shortest: Ho–O 9.8 per nm² at 2.03–2.18 Å, Tl–Sn 1.6 per nm² at 3.26 Å", "structure": {"cell_A": [[6.41, 0.0, 0.0], [0.0, 9.504, 0.0], [0.0, 0.0, 44.8]], "symbols": "O Sn O O Sn O O Sn O O Sn O O Sn O O Sn O O Sn O O Sn O O Sn O O Sn O O Sn O O Sn O O Sn O O Sn O O Sn O O Sn O O Sn O O Sn O O Sn O O Sn O O Sn O O Sn O O Sn O O Sn O O Sn O O Sn O O Sn O O Sn O O Sn O O Sn O O Sn O O Sn O Ho Tl Ho Tl Ho Tl Ho Tl Ho Tl Ho Tl Ho Tl Ho Tl Ho Tl Ho Tl Ho Tl Ho Tl Ho Tl Ho Tl Ho Tl", "substrate_atoms": 96, "positions_from_the_learned_potential_A": [[6.41, 1.73, 6.64], [1.6, 2.32, 7.68], [0.0, 3.43, 8.53], [1.6, 0.97, 9.19], [6.41, 0.01, 10.08], [1.6, 3.82, 10.99], [0.0, 1.45, 11.54], [1.6, 2.38, 12.45], [0.0, 3.3, 13.37], [1.6, 0.92, 13.9], [0.0, 0.0, 14.83], [1.6, 3.83, 15.75], [0.0, 1.45, 16.28], [1.6, 2.38, 17.2], [0.0, 3.3, 18.12], [1.6, 0.92, 18.65], [0.0, 0.0, 19.58], [1.6, 3.87, 20.55], [6.38, 1.44, 21.07], [1.6, 2.38, 21.93], [6.41, 3.21, 22.96], [1.63, 0.91, 23.36], [6.33, 0.18, 24.09], [2.61, 3.59, 25.78], [6.41, 6.48, 6.64], [1.6, 7.07, 7.68], [0.0, 8.18, 8.53], [1.6, 5.72, 9.19], [6.41, 4.76, 10.08], [1.6, 8.57, 10.99], [0.0, 6.2, 11.54], [1.6, 7.13, 12.45], [0.0, 8.05, 13.37], [1.6, 5.68, 13.9], [0.0, 4.75, 14.83], [1.6, 8.58, 15.75], [0.0, 6.2, 16.28], [1.6, 7.13, 17.2], [0.0, 8.05, 18.12], [1.6, 5.68, 18.65], [0.0, 4.75, 19.58], [1.62, 8.6, 20.54], [0.02, 6.18, 21.08], [1.62, 7.12, 21.95], [0.05, 8.05, 22.88], [1.56, 5.71, 23.61], [6.4, 4.62, 24.47], [0.08, 1.28, 25.76], [3.2, 1.73, 6.64], [4.81, 2.32, 7.68], [3.2, 3.43, 8.53], [4.81, 0.97, 9.19], [3.2, 0.01, 10.08], [4.81, 3.82, 10.99], [3.2, 1.45, 11.54], [4.81, 2.38, 12.45], [3.2, 3.3, 13.37], [4.81, 0.92, 13.9], [3.2, 0.0, 14.83], [4.81, 3.83, 15.75], [3.2, 1.45, 16.28], [4.81, 2.38, 17.2], [3.2, 3.3, 18.12], [4.81, 0.92, 18.65], [3.2, 0.0, 19.58], [4.81, 3.88, 20.55], [3.2, 1.5, 21.01], [4.78, 2.4, 21.93], [3.2, 3.33, 22.94], [4.65, 0.95, 23.38], [3.21, 9.36, 24.47], [3.71, 5.99, 26.02], [3.2, 6.48, 6.64], [4.81, 7.07, 7.68], [3.2, 8.18, 8.53], [4.81, 5.72, 9.19], [3.2, 4.76, 10.08], [4.81, 8.57, 10.99], [3.2, 6.2, 11.54], [4.81, 7.13, 12.45], [3.2, 8.05, 13.37], [4.81, 5.68, 13.9], [3.2, 4.75, 14.83], [4.81, 8.58, 15.75], [3.2, 6.2, 16.28], [4.81, 7.13, 17.2], [3.2, 8.05, 18.12], [4.81, 5.68, 18.65], [3.2, 4.75, 19.58], [4.8, 8.6, 20.56], [3.21, 6.16, 21.11], [4.83, 7.12, 21.96], [3.21, 7.93, 23.0], [4.88, 5.64, 23.44], [3.23, 4.88, 24.3], [5.12, 8.47, 25.16], [2.99, 4.69, 38.06], [6.2, 4.69, 38.16], [5.13, 3.11, 35.42], [4.06, 6.28, 35.42], [2.99, 4.69, 32.8], [6.19, 4.69, 32.8], [5.07, 3.11, 30.3], [3.93, 6.35, 30.21], [3.01, 4.76, 27.62], [6.25, 4.38, 27.77], [5.12, 7.86, 38.06], [1.92, 7.85, 38.16], [0.85, 6.28, 35.42], [6.2, 9.44, 35.42], [5.12, 7.86, 32.8], [1.92, 7.86, 32.8], [0.71, 6.31, 30.17], [0.1, 0.04, 30.0], [4.99, 7.48, 26.94], [1.74, 7.99, 27.69], [0.85, 1.52, 38.06], [4.06, 1.52, 38.16], [2.99, 9.45, 35.42], [1.92, 3.11, 35.42], [0.85, 1.53, 32.8], [4.06, 1.53, 32.8], [3.32, 9.45, 30.01], [1.87, 2.85, 29.96], [1.88, 1.72, 26.63], [4.89, 1.4, 27.62]], "relaxed_positions_A": [[6.41, 1.73, 6.64], [1.6, 2.32, 7.68], [0.0, 3.43, 8.53], [1.6, 0.97, 9.19], [6.41, 0.01, 10.08], [1.6, 3.82, 10.99], [0.0, 1.45, 11.54], [1.6, 2.38, 12.45], [0.0, 3.3, 13.37], [1.6, 0.92, 13.9], [0.0, 0.0, 14.83], [1.6, 3.83, 15.75], [0.0, 1.45, 16.28], [1.6, 2.38, 17.2], [0.0, 3.3, 18.12], [1.6, 0.92, 18.65], [0.0, 0.0, 19.58], [1.6, 3.85, 20.53], [6.38, 1.46, 21.02], [1.6, 2.37, 21.92], [6.41, 3.24, 22.93], [1.61, 0.88, 23.3], [6.35, 0.15, 24.14], [2.58, 3.52, 25.83], [6.41, 6.48, 6.64], [1.6, 7.07, 7.68], [0.0, 8.18, 8.53], [1.6, 5.72, 9.19], [6.41, 4.76, 10.08], [1.6, 8.57, 10.99], [0.0, 6.2, 11.54], [1.6, 7.13, 12.45], [0.0, 8.05, 13.37], [1.6, 5.68, 13.9], [0.0, 4.75, 14.83], [1.6, 8.58, 15.75], [0.0, 6.2, 16.28], [1.6, 7.13, 17.2], [0.0, 8.05, 18.12], [1.6, 5.68, 18.65], [0.0, 4.75, 19.58], [1.61, 8.58, 20.53], [0.02, 6.18, 21.08], [1.62, 7.11, 21.98], [0.04, 8.03, 22.91], [1.57, 5.68, 23.62], [6.38, 4.62, 24.45], [0.04, 1.4, 25.69], [3.2, 1.73, 6.64], [4.81, 2.32, 7.68], [3.2, 3.43, 8.53], [4.81, 0.97, 9.19], [3.2, 0.01, 10.08], [4.81, 3.82, 10.99], [3.2, 1.45, 11.54], [4.81, 2.38, 12.45], [3.2, 3.3, 13.37], [4.81, 0.92, 13.9], [3.2, 0.0, 14.83], [4.81, 3.83, 15.75], [3.2, 1.45, 16.28], [4.81, 2.38, 17.2], [3.2, 3.3, 18.12], [4.81, 0.92, 18.65], [3.2, 0.0, 19.58], [4.81, 3.86, 20.53], [3.2, 1.5, 20.98], [4.78, 2.4, 21.93], [3.2, 3.31, 22.93], [4.69, 0.92, 23.34], [3.21, 9.44, 24.46], [3.7, 5.97, 26.05], [3.2, 6.48, 6.64], [4.81, 7.07, 7.68], [3.2, 8.18, 8.53], [4.81, 5.72, 9.19], [3.2, 4.76, 10.08], [4.81, 8.57, 10.99], [3.2, 6.2, 11.54], [4.81, 7.13, 12.45], [3.2, 8.05, 13.37], [4.81, 5.68, 13.9], [3.2, 4.75, 14.83], [4.81, 8.58, 15.75], [3.2, 6.2, 16.28], [4.81, 7.13, 17.2], [3.2, 8.05, 18.12], [4.81, 5.68, 18.65], [3.2, 4.75, 19.58], [4.8, 8.58, 20.54], [3.21, 6.17, 21.09], [4.82, 7.12, 21.98], [3.21, 7.95, 23.01], [4.86, 5.64, 23.44], [3.24, 4.82, 24.34], [5.08, 8.5, 25.2], [3.0, 4.69, 37.96], [6.21, 4.69, 38.06], [5.14, 3.11, 35.32], [4.08, 6.28, 35.32], [3.0, 4.7, 32.7], [6.21, 4.7, 32.7], [5.22, 3.08, 30.16], [4.03, 6.31, 30.18], [3.04, 4.69, 27.6], [6.3, 4.49, 27.71], [5.14, 7.86, 37.96], [1.94, 7.86, 38.06], [0.87, 6.28, 35.32], [6.21, 9.45, 35.32], [5.14, 7.87, 32.7], [1.94, 7.87, 32.7], [0.8, 6.3, 30.14], [0.02, -0.02, 29.89], [4.93, 7.48, 26.96], [1.72, 7.96, 27.6], [0.87, 1.52, 37.96], [4.08, 1.52, 38.06], [3.01, 9.45, 35.32], [1.94, 3.11, 35.32], [0.87, 1.53, 32.7], [4.07, 1.53, 32.7], [3.23, 9.41, 29.97], [2.02, 2.87, 30.04], [1.77, 1.69, 26.7], [4.77, 1.42, 27.55]], "largest_force_eV_per_A": 0.055}, "notes_on_the_results": {"known_limit": "The crystals have begun to react or mix, which the values include, where atoms have lost at least half of their shortest bonds to their own crystal and are bonded to the other: 3 O of SnO₂ (from Sn to Ho). Against measurements of liquid metals on crystals with a gap, this method's works of separation did worse than predicting no change. They are those of ideal, clean faces, and can be many times the measured ones, above all on diamond, SiC and nitrides. Where our DFT code holds a lanthanide's 4f shell in the core, it uses pslibrary's PAW files with an added f projector. That projector was set by agreement with VASP, so a repeat in VASP isn't wholly independent.", "warnings": ["The Fermi level has reached r²SCAN's own conduction band, whose carriers hold it back, so the barriers are less sure. The edges are read just behind the relaxed atoms.", "A negative barrier's size isn't reliable, since the edges were corrected after the charge had settled, and the k-mesh misses the band's extremum. It means that there is little or no barrier, and that the other is about the gap.", "The interface has rearranged, moving an atom of O in SnO₂ by 2.8 Å and an atom of Ho in HoTl by 1.2 Å. The work includes that, and another search could end elsewhere."]}, "run_times": ["structure search with the learned potential PET-MAD and D3 (126 atoms): 359 s on 16 vCPUs (AMD EPYC).", "r²SCAN+rVV10 potentials and edges of a bulk crystal in our DFT code (6 atoms): 6 s on 16 vCPUs (Intel Xeon).", "HSE06 band edges of a bulk crystal in our DFT code (6 atoms): 5 s on 16 vCPUs (AMD EPYC).", "r²SCAN+rVV10 relaxation of a slab in our DFT code, 3 runs (30 to 126 atoms): 40 to 236 s each on 16 vCPUs (AMD EPYC).", "r²SCAN+rVV10 single point of a slab in our DFT code, 3 runs (30 to 126 atoms): 60 to 464 s each on 16 vCPUs (AMD EPYC)."]}